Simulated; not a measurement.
{"material": "C2/m As₂Te₃(100) on Pnma LaYO₃(110)", "family": "junctions of semiconductors and insulators", "design": {"substrate": "LaYO3", "film": "As2Te3", "fit": 1}, "method": "One abrupt interface between two stoichiometric slabs in vacuum, at 0 K, with the film strained to the substrate. Indices are on the axes of each space group's standard setting. Each crystal was relaxed beforehand in r²SCAN+rVV10 in VASP. The learned potential PET-MAD ranked its faces and endings, and with D3 chose the arrangement, and but for magnetic metals and some other magnets set the film's thinning and inner displacements and each slab's far face, which DFT holds as they are. r²SCAN+rVV10 in our DFT code (PAW, 480 eV, dipole correction) relaxed up to 6 Å on each side of the interface, and the same atoms of each slab alone, for up to three pairs of endings. The values are those of the pair with the highest work of separation less the cost of its two cuts, which is the potential's less what the bare slabs gain in DFT. Band edges are those of the unstrained bulk crystals in HSE06, plus any spin–orbit shift from r²SCAN in VASP, lined up by the atoms' potentials in each slab's middle, and followed to the interface along any field there.", "check_against_measurements": {"summary": "The valence offsets were compared with published measurements on 103 pairs, whatever face was measured, and the conduction offsets on 40, many of them derived from measured gaps. They were 0.91 and 0.93 eV off (root mean square). Half of the valence offsets were within 0.38 eV, but 19 missed by over 1 eV, and the worst by 3.9 eV. Sorted afterwards, those with a face that is said to be made neutral by a partly filled plane, or with a warning of a field, did no better than predicting no change, and those with a gap of over 6 eV were about 1.2 eV off. The work and the dipole are unchecked. About a fifth of the library was added after this comparison: most of its magnets, ordered alloys and semimetals, every crystal of over 24 atoms, and those with Pr, Nd or a noble gas.", "properties": {"valence offset": {"bar": "missed, with a mean error in a change of 0.92 eV, against a bar of 0.35 and 1.76 for predicting no change", "least_change_taken_as_resolved": "0.95 eV"}, "conduction offset": {"bar": "missed, with a mean error in a change of 0.70 eV, against a bar of 0.35 and 1.42 for predicting no change", "least_change_taken_as_resolved": "0.95 eV"}}}, "known_limit": "Our DFT code often warns that a k-mesh, which is shifted off Γ, lacks the crystal's symmetry. For 107 bulk crystals with that warning, the HSE06 gaps were within 0.1 eV of VASP's. Its effect on the slabs is untested.", "warnings": ["Spin–orbit coupling may close or invert As₂Te₃'s gap, which these edges don't allow for, so they may be out by a few tenths of an eV.", "Nothing tests how far the two crystals would react in time, or whether this interface could be grown. Other faces, endings or oxygen contents can give very different values."], "caution": "Some of these results are doubtful; see the notes after them.", "substrate": {"formula": "LaYO3", "space_group": "Pnma", "lattice_lengths_A": [6.075, 8.487, 5.868], "face": "(110)", "cells_in_the_ending": 1, "outer_planes_before_relaxing": "La, O₂ at 0.4 Å, O at 0.9 Å, Y₂ at 1.5 Å (the cut goes through a plane of LaO₃, and leaves it partly filled, with O₂)", "on_the_relaxed_bare_face": "each element's outermost atom lies at a depth of 0.0 Å for La, 0.2 Å for O and 1.3 Å for Y", "hse06_gap_eV": 6.36, "r2scan_rvv10_gap_without_spin_orbit_coupling_eV": 4.99, "spin_orbit_coupling_included": true, "bare_ionisation_energy_eV": 5.28, "bare_electron_affinity_eV": -1.08}, "film": {"formula": "As2Te3", "space_group": "C2/m", "lattice_lengths_A": [14.653, 4.022, 10.022], "face": "(100)", "cells_in_the_ending": 1, "outer_planes_before_relaxing": "Te, AsTe at 1.3 Å, AsTe at 2.6 Å", "on_the_relaxed_bare_face": "each element's outermost atom lies at a depth of 0.0 Å for Te and 1.2 Å for As", "note": "The lattice lengths are the unstrained crystal's, and the bare levels the strained film's.", "hse06_gap_eV": 0.67, "r2scan_rvv10_gap_without_spin_orbit_coupling_eV": 0.57, "spin_orbit_coupling_included": true, "bare_ionisation_energy_eV": 4.83, "bare_electron_affinity_eV": 4.17}, "fit": "3 cells of As₂Te₃(100) on 2 of LaYO₃(110), with [001] along [1-10], in 122.5 Å² and 280 atoms; the film is strained by +4.1% and −2.7% in the plane and +0.0% along its normal", "values": {"valence_offset_eV": 1.69, "conduction_offset_eV": -4.01, "work_of_separation_J_per_m2": 0.62, "shortest_distance_across_A": 1.76, "interface_dipole_eV": 1.24, "alignment": "straddling (type I), with the lower conduction edge in As₂Te₃ and the higher valence edge in As₂Te₃"}, "standard_errors": {}, "definitions": {"valence_offset_eV": "The film's valence edge less the substrate's.", "conduction_offset_eV": "The film's conduction edge less the substrate's.", "work_of_separation_J_per_m2": "The energy to part the interface into two relaxed slabs, with the film still strained.", "shortest_distance_across_A": "The shortest distance between an atom of the substrate and one of the film.", "interface_dipole_eV": "How far joining raises the film's levels against the substrate's, from where a common vacuum level puts them."}, "search": ["the learned potential PET-MAD, with D3's dispersion, relaxed 32 placings, and has a work of separation of 0.74 J/m² for this one", "LaYO₃ ends, before relaxing and in one cell of its face, in La, O₂ at 0.4 Å, O at 0.9 Å, Y₂ at 1.5 Å (the cut goes through a plane of LaO₃, and leaves it partly filled, with O₂)", "As₂Te₃ ends, before relaxing and in one cell of its face, in Te, AsTe at 1.3 Å, AsTe at 2.6 Å"], "other_endings": [], "bonding": "shortest distance across 1.76 Å (As–O, the film's atom first); contacts within 1.17 times their covalent radii and 0.7 Å of both atoms' shortest: As–O 0.8 per nm² at 1.76 Å, Te–Y 3.3 per nm² at 3.10–3.80 Å, Te–La 3.3 per nm² at 3.37–3.87 Å", "structure": {"cell_A": [[0.0, 10.437, 0.0], [-11.735, 0.0, 0.0], [0.0, 0.0, 64.0]], "symbols": "La O O O Y Y O O La O O La O O Y Y O O La O O La O O Y Y O O La O O La O O Y Y O O La O O La O O Y Y O O La O O La O O Y Y O O La O O La O O Y Y O O La O O La O O Y Y O O O La La O O O Y Y O O La O O La O O Y Y O O La O O La O O Y Y O O La O O La O O Y Y O O La O O La O O Y Y O O La O O La O O Y Y O O La O O La O O Y Y O O La O O La O O Y Y O O O La Te As Te As Te Te As Te As Te Te As Te As Te Te As Te As Te Te As Te As Te Te As Te As Te Te As Te As Te Te As Te As Te Te As Te As Te Te As Te As Te Te As Te As Te Te As Te As Te Te As Te As Te Te As Te As Te Te As Te As Te Te As Te As Te Te As Te As Te Te As Te As Te Te As Te As Te Te As Te As Te Te As Te As Te Te As Te As Te Te As Te As Te Te As Te As Te", "substrate_atoms": 160, "positions_from_the_learned_potential_A": [[-5.87, 0.41, 7.5], [-4.89, 8.81, 7.82], [-2.14, 0.08, 7.9], [-0.75, 2.58, 8.18], [-2.75, 2.03, 8.88], [-5.81, 7.21, 8.91], [-4.65, 0.8, 9.43], [-3.67, 3.8, 9.76], [-3.14, 9.2, 9.66], [-0.92, 5.61, 10.08], [-4.12, 7.03, 10.14], [-11.73, 3.44, 10.23], [-0.82, 8.65, 10.25], [-1.83, 1.31, 10.66], [-5.87, 0.15, 11.29], [-2.88, 5.4, 11.13], [-4.07, 9.46, 11.85], [-5.13, 2.08, 12.2], [-5.77, 7.22, 12.25], [-1.82, 3.84, 12.42], [-4.67, 5.17, 12.56], [-2.85, 1.76, 12.74], [-2.17, 6.89, 12.77], [-1.13, 10.0, 13.08], [-2.93, 8.84, 13.7], [-5.87, 3.62, 13.7], [-4.74, 7.68, 14.32], [-3.7, 0.34, 14.64], [-3.03, 5.52, 14.69], [-1.13, 2.06, 14.87], [-4.06, 3.41, 15.0], [-0.09, 10.39, 15.18], [-0.76, 5.13, 15.23], [-1.81, 8.23, 15.55], [-5.87, 7.07, 16.17], [-2.93, 1.85, 16.17], [-4.06, 5.91, 16.78], [-5.1, 9.01, 17.11], [-5.77, 3.75, 17.16], [-1.81, 0.29, 17.34], [-4.74, 1.64, 17.47], [-2.84, 8.62, 17.65], [-2.17, 3.37, 17.7], [-1.13, 6.47, 18.02], [-2.93, 5.3, 18.64], [-5.87, 0.08, 18.64], [-4.74, 4.14, 19.25], [-3.7, 7.24, 19.58], [-3.03, 1.99, 19.63], [-1.13, 8.96, 19.81], [-4.06, 10.31, 19.94], [-0.09, 6.85, 20.12], [-0.76, 1.6, 20.17], [-1.81, 4.7, 20.49], [-5.87, 3.54, 21.11], [-2.93, 8.75, 21.11], [-4.07, 2.34, 21.69], [-5.11, 5.48, 22.02], [-5.79, 0.21, 22.1], [-1.7, 7.2, 22.18], [-4.77, 8.55, 22.37], [-2.83, 5.17, 22.57], [-2.21, 10.29, 22.61], [-1.13, 2.9, 22.94], [-2.94, 1.79, 23.52], [-5.81, 6.99, 23.67], [-4.83, 0.71, 24.2], [-3.74, 3.71, 24.54], [-2.94, 8.95, 24.58], [-1.19, 5.35, 24.61], [-3.79, 6.74, 24.57], [-0.23, 3.18, 25.17], [-0.73, 8.56, 25.01], [-1.7, 1.11, 25.36], [-5.72, 10.36, 26.05], [-2.89, 5.22, 25.91], [-3.7, 9.79, 26.55], [-5.08, 1.93, 26.9], [-1.9, 3.58, 26.88], [-2.92, 1.59, 27.31], [-11.73, 0.41, 7.5], [-10.76, 8.81, 7.82], [-8.01, 0.08, 7.9], [-6.62, 2.58, 8.18], [-8.62, 2.03, 8.88], [-11.68, 7.21, 8.91], [-10.52, 0.8, 9.43], [-9.54, 3.8, 9.76], [-9.0, 9.2, 9.66], [-6.78, 5.61, 10.08], [-9.98, 7.03, 10.14], [-5.86, 3.44, 10.23], [-6.68, 8.65, 10.25], [-7.7, 1.31, 10.66], [-0.01, 0.15, 11.29], [-8.75, 5.4, 11.13], [-9.94, 9.46, 11.85], [-11.0, 2.08, 12.2], [-11.63, 7.22, 12.25], [-7.69, 3.84, 12.42], [-10.53, 5.17, 12.56], [-8.72, 1.76, 12.74], [-8.04, 6.89, 12.77], [-6.99, 10.0, 13.08], [-8.8, 8.84, 13.7], [0.0, 3.62, 13.7], [-10.61, 7.68, 14.32], [-9.56, 0.34, 14.64], [-8.89, 5.52, 14.69], [-6.99, 2.06, 14.87], [-9.93, 3.41, 15.0], [-5.96, 10.39, 15.18], [-6.63, 5.13, 15.23], [-7.68, 8.23, 15.55], [0.0, 7.07, 16.17], [-8.8, 1.85, 16.17], [-9.93, 5.91, 16.78], [-10.97, 9.01, 17.11], [-11.64, 3.75, 17.16], [-7.68, 0.29, 17.34], [-10.61, 1.64, 17.47], [-8.71, 8.62, 17.65], [-8.04, 3.37, 17.7], [-6.99, 6.47, 18.02], [-8.8, 5.3, 18.64], [0.0, 0.08, 18.64], [-10.61, 4.14, 19.25], [-9.56, 7.24, 19.58], [-8.89, 1.99, 19.63], [-6.99, 8.96, 19.81], [-9.93, 10.31, 19.94], [-5.96, 6.85, 20.12], [-6.63, 1.6, 20.17], [-7.68, 4.7, 20.49], [0.0, 3.54, 21.11], [-8.8, 8.75, 21.11], [-9.92, 2.37, 21.71], [-10.95, 5.47, 22.02], [-11.66, 0.18, 22.09], [-7.59, 7.2, 22.22], [-10.64, 8.53, 22.35], [-8.7, 5.16, 22.53], [-8.07, 10.29, 22.63], [-6.98, 2.87, 22.95], [-8.82, 1.79, 23.55], [-11.7, 6.97, 23.65], [-10.62, 0.57, 24.17], [-9.58, 3.67, 24.62], [-8.81, 8.94, 24.56], [-7.01, 5.33, 24.65], [-9.67, 6.71, 24.56], [-5.97, 3.16, 25.09], [-6.59, 8.61, 25.02], [-7.59, 1.23, 25.46], [-11.62, 10.32, 25.99], [-8.76, 5.23, 25.8], [-9.57, 9.77, 26.57], [-10.95, 1.85, 26.88], [-7.76, 3.77, 27.29], [-8.9, 1.4, 27.38], [-1.46, 4.21, 56.5], [-11.24, 5.61, 55.3], [-3.41, 0.87, 55.07], [-1.46, 2.57, 53.92], [-1.45, 8.13, 53.67], [-3.41, 4.51, 52.92], [-11.24, 10.04, 52.65], [-1.46, 1.31, 51.51], [-1.45, 6.94, 51.34], [-11.23, 8.37, 50.12], [-3.4, 3.77, 49.14], [-1.45, 5.2, 47.92], [-1.45, 0.35, 47.74], [-3.4, 2.06, 46.63], [-3.4, 7.54, 46.37], [-1.45, 3.98, 45.59], [-1.44, 9.46, 45.33], [-3.4, 0.73, 44.22], [-3.41, 6.32, 44.04], [-1.45, 7.75, 42.82], [-1.44, 3.15, 41.84], [-11.22, 4.58, 40.62], [-3.41, 10.17, 40.44], [-1.45, 1.45, 39.33], [-1.45, 6.92, 39.07], [-3.41, 3.36, 38.28], [-11.22, 8.84, 38.03], [-1.45, 0.12, 36.92], [-1.45, 5.7, 36.73], [-11.23, 7.13, 35.52], [-3.4, 2.54, 34.53], [-1.46, 3.88, 33.29], [-1.43, 9.62, 33.26], [-3.42, 0.79, 32.02], [-3.41, 6.3, 31.89], [-1.43, 2.71, 30.89], [-1.44, 8.34, 30.88], [-3.44, 9.82, 29.74], [-3.32, 5.15, 29.53], [-1.47, 6.77, 28.35], [-5.37, 4.21, 56.5], [-3.41, 5.61, 55.3], [-7.32, 0.87, 55.07], [-5.37, 2.57, 53.92], [-5.37, 8.13, 53.67], [-7.32, 4.51, 52.92], [-3.41, 10.04, 52.65], [-5.37, 1.31, 51.51], [-5.36, 6.94, 51.34], [-3.41, 8.37, 50.12], [-7.31, 3.77, 49.14], [-5.36, 5.2, 47.92], [-5.36, 0.35, 47.74], [-7.32, 2.06, 46.63], [-7.31, 7.54, 46.37], [-5.36, 3.98, 45.59], [-5.36, 9.46, 45.33], [-7.31, 0.73, 44.22], [-7.32, 6.32, 44.04], [-5.36, 7.75, 42.82], [-5.36, 3.15, 41.84], [-3.4, 4.58, 40.62], [-7.32, 10.17, 40.44], [-5.36, 1.45, 39.33], [-5.36, 6.92, 39.07], [-7.32, 3.36, 38.28], [-3.4, 8.84, 38.03], [-5.36, 0.12, 36.92], [-5.36, 5.7, 36.73], [-3.41, 7.13, 35.52], [-7.31, 2.54, 34.53], [-5.35, 3.93, 33.24], [-5.37, 9.55, 33.18], [-7.3, 0.83, 31.99], [-7.32, 6.21, 31.79], [-5.32, 2.7, 30.89], [-5.45, 8.03, 30.98], [-7.28, 9.83, 29.63], [-7.4, 4.7, 28.8], [-5.31, 6.29, 28.03], [-9.28, 4.21, 56.5], [-7.33, 5.61, 55.3], [-11.24, 0.87, 55.07], [-9.28, 2.57, 53.92], [-9.28, 8.13, 53.67], [-11.23, 4.51, 52.92], [-7.32, 10.04, 52.65], [-9.28, 1.31, 51.51], [-9.27, 6.94, 51.34], [-7.32, 8.37, 50.12], [-11.22, 3.77, 49.14], [-9.27, 5.2, 47.92], [-9.27, 0.35, 47.74], [-11.23, 2.06, 46.63], [-11.23, 7.54, 46.37], [-9.27, 3.98, 45.59], [-9.27, 9.46, 45.33], [-11.22, 0.73, 44.22], [-11.23, 6.32, 44.04], [-9.28, 7.75, 42.82], [-9.27, 3.15, 41.84], [-7.31, 4.58, 40.62], [-11.23, 10.17, 40.44], [-9.27, 1.45, 39.33], [-9.27, 6.92, 39.07], [-11.23, 3.36, 38.28], [-7.31, 8.84, 38.03], [-9.27, 0.12, 36.92], [-9.27, 5.7, 36.73], [-7.32, 7.13, 35.52], [-11.22, 2.54, 34.53], [-9.24, 3.94, 33.26], [-9.25, 9.63, 33.24], [-11.23, 0.84, 32.01], [-11.21, 6.24, 31.83], [-9.29, 2.68, 30.91], [-9.18, 8.12, 31.04], [-11.24, 9.89, 29.63], [-11.27, 5.2, 29.42], [-9.27, 6.72, 28.4]], "relaxed_positions_A": [[-5.87, 0.41, 7.5], [-4.89, 8.81, 7.82], [-2.14, 0.08, 7.9], [-0.75, 2.58, 8.18], [-2.75, 2.03, 8.88], [-5.81, 7.21, 8.91], [-4.65, 0.8, 9.43], [-3.67, 3.8, 9.76], [-3.14, 9.2, 9.66], [-0.92, 5.61, 10.08], [-4.12, 7.03, 10.14], [-11.73, 3.44, 10.23], [-0.82, 8.65, 10.25], [-1.83, 1.31, 10.66], [-5.87, 0.15, 11.29], [-2.88, 5.4, 11.13], [-4.07, 9.46, 11.85], [-5.13, 2.08, 12.2], [-5.77, 7.22, 12.25], [-1.82, 3.84, 12.42], [-4.67, 5.17, 12.56], [-2.85, 1.76, 12.74], [-2.17, 6.89, 12.77], [-1.13, 10.0, 13.08], [-2.93, 8.84, 13.7], [-5.87, 3.62, 13.7], [-4.74, 7.68, 14.32], [-3.7, 0.34, 14.64], [-3.03, 5.52, 14.69], [-1.13, 2.06, 14.87], [-4.06, 3.41, 15.0], [-0.09, 10.39, 15.18], [-0.76, 5.13, 15.23], [-1.81, 8.23, 15.55], [-5.87, 7.07, 16.17], [-2.93, 1.85, 16.17], [-4.06, 5.91, 16.78], [-5.1, 9.01, 17.11], [-5.77, 3.75, 17.16], [-1.81, 0.29, 17.34], [-4.74, 1.64, 17.47], [-2.84, 8.62, 17.65], [-2.17, 3.37, 17.7], [-1.13, 6.47, 18.02], [-2.93, 5.3, 18.64], [-5.87, 0.08, 18.64], [-4.74, 4.14, 19.25], [-3.7, 7.24, 19.58], [-3.03, 1.99, 19.63], [-1.13, 8.96, 19.81], [-4.06, 10.31, 19.94], [-0.09, 6.85, 20.12], [-0.76, 1.6, 20.17], [-1.81, 4.7, 20.49], [-5.87, 3.54, 21.11], [-2.93, 8.75, 21.11], [-4.07, 2.37, 21.72], [-5.13, 5.47, 22.06], [-5.79, 0.2, 22.08], [-1.71, 7.21, 22.23], [-4.75, 8.55, 22.4], [-2.84, 5.17, 22.56], [-2.21, 10.29, 22.61], [-1.12, 2.86, 22.94], [-2.93, 1.78, 23.51], [-5.81, 6.98, 23.69], [-4.82, 0.72, 24.2], [-3.71, 3.68, 24.58], [-2.95, 8.93, 24.56], [-1.18, 5.33, 24.63], [-3.8, 6.73, 24.59], [-0.22, 3.16, 25.15], [-0.74, 8.53, 25.04], [-1.7, 1.11, 25.35], [-5.72, 10.36, 26.02], [-2.87, 5.22, 25.9], [-3.72, 9.79, 26.57], [-5.11, 1.92, 26.92], [-1.88, 3.6, 26.93], [-2.95, 1.61, 27.28], [-11.73, 0.41, 7.5], [-10.76, 8.81, 7.82], [-8.01, 0.08, 7.9], [-6.62, 2.58, 8.18], [-8.62, 2.03, 8.88], [-11.68, 7.21, 8.91], [-10.52, 0.8, 9.43], [-9.54, 3.8, 9.76], [-9.0, 9.2, 9.66], [-6.78, 5.61, 10.08], [-9.98, 7.03, 10.14], [-5.86, 3.44, 10.23], [-6.68, 8.65, 10.25], [-7.7, 1.31, 10.66], [-0.01, 0.15, 11.29], [-8.75, 5.4, 11.13], [-9.94, 9.46, 11.85], [-11.0, 2.08, 12.2], [-11.63, 7.22, 12.25], [-7.69, 3.84, 12.42], [-10.53, 5.17, 12.56], [-8.72, 1.76, 12.74], [-8.04, 6.89, 12.77], [-6.99, 10.0, 13.08], [-8.8, 8.84, 13.7], [0.0, 3.62, 13.7], [-10.61, 7.68, 14.32], [-9.56, 0.34, 14.64], [-8.89, 5.52, 14.69], [-6.99, 2.06, 14.87], [-9.93, 3.41, 15.0], [-5.96, 10.39, 15.18], [-6.63, 5.13, 15.23], [-7.68, 8.23, 15.55], [0.0, 7.07, 16.17], [-8.8, 1.85, 16.17], [-9.93, 5.91, 16.78], [-10.97, 9.01, 17.11], [-11.64, 3.75, 17.16], [-7.68, 0.29, 17.34], [-10.61, 1.64, 17.47], [-8.71, 8.62, 17.65], [-8.04, 3.37, 17.7], [-6.99, 6.47, 18.02], [-8.8, 5.3, 18.64], [0.0, 0.08, 18.64], [-10.61, 4.14, 19.25], [-9.56, 7.24, 19.58], [-8.89, 1.99, 19.63], [-6.99, 8.96, 19.81], [-9.93, 10.31, 19.94], [-5.96, 6.85, 20.12], [-6.63, 1.6, 20.17], [-7.68, 4.7, 20.49], [0.0, 3.54, 21.11], [-8.8, 8.75, 21.11], [-9.92, 2.39, 21.74], [-10.95, 5.46, 22.05], [-11.66, 0.18, 22.08], [-7.6, 7.22, 22.26], [-10.61, 8.53, 22.39], [-8.7, 5.15, 22.53], [-8.07, 10.3, 22.63], [-7.0, 2.87, 22.94], [-8.82, 1.78, 23.55], [-11.7, 6.96, 23.66], [-10.62, 0.59, 24.19], [-9.56, 3.63, 24.71], [-8.81, 8.93, 24.54], [-7.0, 5.31, 24.7], [-9.67, 6.71, 24.59], [-5.95, 3.15, 25.05], [-6.6, 8.59, 25.05], [-7.6, 1.21, 25.45], [-11.62, 10.3, 25.97], [-8.76, 5.24, 25.82], [-9.59, 9.76, 26.61], [-10.99, 1.82, 26.93], [-7.77, 3.83, 27.4], [-8.92, 1.4, 27.34], [-1.46, 4.21, 56.56], [-11.24, 5.62, 55.35], [-3.41, 0.87, 55.13], [-1.46, 2.57, 53.98], [-1.45, 8.14, 53.73], [-3.41, 4.51, 52.98], [-11.24, 10.04, 52.71], [-1.46, 1.31, 51.56], [-1.45, 6.94, 51.39], [-11.23, 8.37, 50.18], [-3.4, 3.78, 49.2], [-1.45, 5.21, 47.98], [-1.45, 0.35, 47.8], [-3.41, 2.07, 46.69], [-3.4, 7.54, 46.43], [-1.45, 3.99, 45.64], [-1.44, 9.46, 45.39], [-3.4, 0.74, 44.28], [-3.41, 6.32, 44.09], [-1.45, 7.75, 42.87], [-1.45, 3.16, 41.89], [-11.23, 4.59, 40.67], [-3.41, 10.17, 40.5], [-1.45, 1.45, 39.38], [-1.45, 6.93, 39.13], [-3.41, 3.37, 38.34], [-11.22, 8.85, 38.08], [-1.45, 0.12, 36.97], [-1.45, 5.71, 36.79], [-11.23, 7.14, 35.57], [-3.4, 2.54, 34.59], [-1.46, 3.91, 33.34], [-1.44, 9.64, 33.31], [-3.4, 0.78, 32.06], [-3.42, 6.24, 31.93], [-1.42, 2.69, 31.0], [-1.44, 8.34, 30.93], [-3.42, 9.82, 29.77], [-3.35, 5.17, 29.53], [-1.45, 6.79, 28.42], [-5.37, 4.21, 56.56], [-3.41, 5.62, 55.35], [-7.33, 0.87, 55.13], [-5.37, 2.57, 53.98], [-5.37, 8.14, 53.73], [-7.32, 4.51, 52.98], [-3.41, 10.04, 52.71], [-5.37, 1.31, 51.56], [-5.36, 6.94, 51.39], [-3.41, 8.37, 50.18], [-7.31, 3.78, 49.2], [-5.36, 5.21, 47.98], [-5.36, 0.35, 47.8], [-7.32, 2.07, 46.69], [-7.31, 7.54, 46.43], [-5.36, 3.99, 45.64], [-5.36, 9.46, 45.39], [-7.31, 0.74, 44.28], [-7.32, 6.32, 44.09], [-5.36, 7.75, 42.87], [-5.36, 3.16, 41.89], [-3.4, 4.59, 40.67], [-7.32, 10.17, 40.5], [-5.36, 1.45, 39.38], [-5.36, 6.93, 39.13], [-7.32, 3.37, 38.34], [-3.4, 8.85, 38.08], [-5.36, 0.12, 36.97], [-5.36, 5.71, 36.79], [-3.41, 7.14, 35.57], [-7.31, 2.54, 34.59], [-5.34, 3.89, 33.28], [-5.35, 9.56, 33.26], [-7.31, 0.82, 32.08], [-7.34, 6.3, 31.93], [-5.36, 2.63, 30.94], [-5.46, 7.99, 31.08], [-7.31, 9.82, 29.75], [-7.4, 4.74, 28.86], [-5.3, 6.39, 28.12], [-9.28, 4.21, 56.56], [-7.33, 5.62, 55.35], [-11.24, 0.87, 55.13], [-9.28, 2.57, 53.98], [-9.28, 8.14, 53.73], [-11.23, 4.51, 52.98], [-7.32, 10.04, 52.71], [-9.28, 1.31, 51.56], [-9.27, 6.94, 51.39], [-7.32, 8.37, 50.18], [-11.22, 3.78, 49.2], [-9.27, 5.21, 47.98], [-9.27, 0.35, 47.8], [-11.23, 2.07, 46.69], [-11.23, 7.54, 46.43], [-9.28, 3.99, 45.64], [-9.27, 9.46, 45.39], [-11.23, 0.74, 44.28], [-11.23, 6.32, 44.09], [-9.28, 7.75, 42.87], [-9.27, 3.16, 41.89], [-7.31, 4.59, 40.67], [-11.23, 10.17, 40.5], [-9.27, 1.45, 39.38], [-9.27, 6.93, 39.13], [-11.23, 3.37, 38.34], [-7.31, 8.85, 38.08], [-9.27, 0.12, 36.97], [-9.27, 5.71, 36.79], [-7.32, 7.14, 35.57], [-11.22, 2.54, 34.59], [-9.27, 3.91, 33.32], [-9.27, 9.64, 33.34], [-11.24, 0.82, 32.09], [-11.21, 6.23, 31.89], [-9.27, 2.63, 30.98], [-9.18, 8.12, 31.11], [-11.26, 9.89, 29.73], [-11.23, 5.24, 29.46], [-9.27, 6.81, 28.45]], "largest_force_eV_per_A": 0.023}, "notes_on_the_results": {"warnings": ["LaYO₃'s bare levels, and so the dipole, are those of its partly filled plane, and may be far from a real surface's. So may the line-up, where the crystals hardly bond."]}, "run_times": ["structure search with the learned potential PET-MAD and D3 (280 atoms): 922 s on 16 vCPUs (AMD EPYC).", "r²SCAN+rVV10 potentials and edges of a bulk crystal in our DFT code, 2 runs (10 to 20 atoms): 6 to 8 s each on 16 vCPUs (AMD EPYC).", "HSE06 band edges of a bulk crystal in our DFT code (20 atoms): 29 s on 60 vCPUs (AMD EPYC).", "HSE06 band edges of a bulk crystal in our DFT code (10 atoms): 19 s on 16 vCPUs (AMD EPYC).", "r²SCAN+rVV10 relaxation of a slab in our DFT code, 4 runs (120 to 280 atoms): 177 to 4,027 s each on 16 vCPUs (AMD EPYC, Intel Xeon).", "r²SCAN+rVV10 single point of a slab in our DFT code, 3 runs (120 to 280 atoms): 105 to 1,069 s each on 16 vCPUs (AMD EPYC, Intel Xeon)."]}